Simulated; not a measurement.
{"series": "The (100) films of NiAl (CsCl type) with both faces ending in Al, with O on the upper face", "what_changes": "the thickness", "about": "These values are gathered from the members' own records, and the series may have further members that aren't given here. A pair of members is compared in the methods that have both. The methods disagree on it if two put it in opposite orders, each by more than any stated margin, and it's otherwise too close to tell if one is within that margin. Signs are counted likewise. A percentage is null where the mean size is within the margin. Agreement between methods doesn't show that they're right.", "quantities": [{"quantity": "the ballistic conductance per area along [010], in 1/(fΩ m²)", "methods_and_checks": ["Plane-wave DFT in VASP, for perfect, free-standing cuts through the crystal, relaxed in r²SCAN, and scaled to each other method's lattice. The cover has one atom in every 2 repeats of the bare film, or 6.1 per nm². It's perfectly ordered, so it changes the bands but scatters nothing. Its atoms lie 4.0 Å apart, in rows that are 4.0 Å apart and run at 45° to [010] and 0° to [011]. Sizes are nominal. The ballistic conductance counts the open channels at 300 K, and isn't a resistivity. It hasn't been checked against measurements."], "members": [{"member": "0.72 nm, of Al6Ni4O", "note": "Of the bare film. It has moments in r²SCAN, unlike the bulk in these runs. r²SCAN tends to overestimate a metal's moments, so they may be too large or spurious. Of the bare film. Only r²SCAN's values are of a state with spin, as the other methods' final runs have none, which is part of their spread. Of the bare film. Of the bare film. In r²SCAN its moments gain under 5 meV, and weren't checked on denser k-points, so the state with no spin may be as low. Of the bare film. In r²SCAN two starts ended in different states of the spins. ", "r²SCAN": 0.827, "PBEsol": 0.86, "RPBE": 0.854}, {"member": "1.29 nm, of Al10Ni8O", "r²SCAN": 0.802, "PBEsol": 0.827, "RPBE": 0.818}], "agreement": {"margin": 0.03, "all methods": {"on_each_member's_sign": {"agree": 2, "disagree": 0}, "on_each_pair's_order": {"agree": 0, "disagree": 0, "too_close_to_tell": 1}}, "PBEsol against r²SCAN": {"on_each_member's_sign": {"agree": 2, "disagree": 0}, "on_each_pair's_order": {"agree": 0, "disagree": 0, "too_close_to_tell": 1}, "mean_difference": 0.029, "mean_absolute_difference_as_percent_of_the_mean_size": 3.6, "mean_absolute_difference_in_changes_between_members_as_percent_of_their_mean_size": null}, "RPBE against r²SCAN": {"on_each_member's_sign": {"agree": 2, "disagree": 0}, "on_each_pair's_order": {"agree": 0, "disagree": 0, "too_close_to_tell": 1}, "mean_difference": 0.0215, "mean_absolute_difference_as_percent_of_the_mean_size": 2.6, "mean_absolute_difference_in_changes_between_members_as_percent_of_their_mean_size": null}}}, {"quantity": "the ballistic conductance per area along [011], in 1/(fΩ m²)", "methods_and_checks": ["Plane-wave DFT in VASP, for perfect, free-standing cuts through the crystal, relaxed in r²SCAN, and scaled to each other method's lattice. The cover has one atom in every 2 repeats of the bare film, or 6.1 per nm². It's perfectly ordered, so it changes the bands but scatters nothing. Its atoms lie 4.0 Å apart, in rows that are 4.0 Å apart and run at 45° to [010] and 0° to [011]. Sizes are nominal. The ballistic conductance counts the open channels at 300 K, and isn't a resistivity. It hasn't been checked against measurements."], "members": [{"member": "0.72 nm, of Al6Ni4O", "note": "Of the bare film. It has moments in r²SCAN, unlike the bulk in these runs. r²SCAN tends to overestimate a metal's moments, so they may be too large or spurious. Of the bare film. Only r²SCAN's values are of a state with spin, as the other methods' final runs have none, which is part of their spread. Of the bare film. Of the bare film. In r²SCAN its moments gain under 5 meV, and weren't checked on denser k-points, so the state with no spin may be as low. Of the bare film. In r²SCAN two starts ended in different states of the spins. ", "r²SCAN": 0.879, "PBEsol": 0.922, "RPBE": 0.913}, {"member": "1.29 nm, of Al10Ni8O", "r²SCAN": 0.813, "PBEsol": 0.838, "RPBE": 0.825}], "agreement": {"margin": 0.03, "all methods": {"on_each_member's_sign": {"agree": 2, "disagree": 0}, "on_each_pair's_order": {"agree": 1, "disagree": 0}}, "PBEsol against r²SCAN": {"on_each_member's_sign": {"agree": 2, "disagree": 0}, "on_each_pair's_order": {"agree": 1, "disagree": 0}, "mean_difference": 0.034, "mean_absolute_difference_as_percent_of_the_mean_size": 4.0, "mean_absolute_difference_in_changes_between_members_as_percent_of_their_mean_size": 27.3}, "RPBE against r²SCAN": {"on_each_member's_sign": {"agree": 2, "disagree": 0}, "on_each_pair's_order": {"agree": 1, "disagree": 0}, "mean_difference": 0.023, "mean_absolute_difference_as_percent_of_the_mean_size": 2.7, "mean_absolute_difference_in_changes_between_members_as_percent_of_their_mean_size": 33.3}}}, {"quantity": "the adsorption energy over half a molecule, in eV", "methods_and_checks": ["Plane-wave DFT in VASP, for perfect, free-standing cuts through the crystal, relaxed in r²SCAN, and scaled to each other method's lattice. The cover has one atom in every 2 repeats of the bare film, or 6.1 per nm². It's perfectly ordered, so it changes the bands but scatters nothing. Its atoms lie 4.0 Å apart, in rows that are 4.0 Å apart and run at 45° to [010] and 0° to [011]. Sizes are nominal. The ballistic conductance counts the open channels at 300 K, and isn't a resistivity. It hasn't been checked against measurements."], "members": [{"member": "0.72 nm, of Al6Ni4O", "note": "Of the bare film. It has moments in r²SCAN, unlike the bulk in these runs. r²SCAN tends to overestimate a metal's moments, so they may be too large or spurious. Of the bare film. Only r²SCAN's values are of a state with spin, as the other methods' final runs have none, which is part of their spread. Of the bare film. Of the bare film. In r²SCAN its moments gain under 5 meV, and weren't checked on denser k-points, so the state with no spin may be as low. Of the bare film. In r²SCAN two starts ended in different states of the spins. ", "r²SCAN": -3.98, "PBEsol": -3.84, "RPBE": -3.56}, {"member": "1.29 nm, of Al10Ni8O", "r²SCAN": -3.96, "PBEsol": -3.81, "RPBE": -3.53}], "agreement": {"margin": 0.03, "all methods": {"on_each_member's_sign": {"agree": 2, "disagree": 0}, "on_each_pair's_order": {"agree": 0, "disagree": 0, "too_close_to_tell": 1}}, "PBEsol against r²SCAN": {"on_each_member's_sign": {"agree": 2, "disagree": 0}, "on_each_pair's_order": {"agree": 0, "disagree": 0, "too_close_to_tell": 1}, "mean_difference": 0.145, "mean_absolute_difference_as_percent_of_the_mean_size": 3.7, "mean_absolute_difference_in_changes_between_members_as_percent_of_their_mean_size": null}, "RPBE against r²SCAN": {"on_each_member's_sign": {"agree": 2, "disagree": 0}, "on_each_pair's_order": {"agree": 0, "disagree": 0, "too_close_to_tell": 1}, "mean_difference": 0.425, "mean_absolute_difference_as_percent_of_the_mean_size": 10.7, "mean_absolute_difference_in_changes_between_members_as_percent_of_their_mean_size": null}}}]}